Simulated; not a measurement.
{"material": "P6₃mc ZnO(0001)A on P-3m1 AgScSe₂(10-10)", "family": "junctions of semiconductors and insulators", "design": {"substrate": "AgScSe2", "film": "ZnO", "fit": 1}, "method": "One abrupt interface between two stoichiometric slabs in vacuum, at 0 K, with the film strained to the substrate. Indices are on the axes of each space group's standard setting. Each crystal was relaxed beforehand in r²SCAN+rVV10 in VASP. The learned potential PET-MAD ranked its faces and endings, and with D3 chose the arrangement, and but for magnetic metals and some other magnets set the film's thinning and inner displacements and each slab's far face, which DFT holds as they are. r²SCAN+rVV10 in our DFT code (PAW, 480 eV, dipole correction) relaxed up to 6 Å on each side of the interface, and the same atoms of each slab alone, for up to three pairs of endings. The values are those of the pair with the highest work of separation less the cost of its two cuts, which is the potential's less what the bare slabs gain in DFT. Band edges are those of the unstrained bulk crystals in HSE06, plus any spin–orbit shift from r²SCAN in VASP, lined up by the atoms' potentials in each slab's middle, and followed to the interface along any field there.", "check_against_measurements": {"summary": "The valence offsets were compared with published measurements on 103 pairs, whatever face was measured, and the conduction offsets on 40, many of them derived from measured gaps. They were 0.91 and 0.93 eV off (root mean square). Half of the valence offsets were within 0.38 eV, but 19 missed by over 1 eV, and the worst by 3.9 eV. Sorted afterwards, those with a face that is said to be made neutral by a partly filled plane, or with a warning of a field, did no better than predicting no change, and those with a gap of over 6 eV were about 1.2 eV off. The work and the dipole are unchecked. About a fifth of the library was added after this comparison: most of its magnets, ordered alloys and semimetals, every crystal of over 24 atoms, and those with Pr, Nd or a noble gas.", "properties": {"valence offset": {"bar": "missed, with a mean error in a change of 0.92 eV, against a bar of 0.35 and 1.76 for predicting no change", "least_change_taken_as_resolved": "0.95 eV"}, "conduction offset": {"bar": "missed, with a mean error in a change of 0.70 eV, against a bar of 0.35 and 1.42 for predicting no change", "least_change_taken_as_resolved": "0.95 eV"}}}, "warnings": ["Nothing tests how far the two crystals would react in time, or whether this interface could be grown. Other faces, endings or oxygen contents can give very different values."], "caution": "Some of these results are doubtful; see the notes after them.", "substrate": {"formula": "AgScSe2", "space_group": "P-3m1", "lattice_lengths_A": [3.885, 3.885, 6.591], "face": "(10-10)", "cells_in_the_ending": 1, "outer_planes_before_relaxing": "Se, AgSc at 1.1 Å, Se at 2.2 Å", "on_the_relaxed_bare_face": "each element's outermost atom lies at a depth of 0.0 Å for Se, 1.2 Å for Ag and 1.2 Å for Sc", "hse06_gap_eV": 1.35, "r2scan_rvv10_gap_without_spin_orbit_coupling_eV": 0.91, "spin_orbit_coupling_included": true, "bare_ionisation_energy_eV": 5.8, "bare_electron_affinity_eV": 4.45}, "film": {"formula": "ZnO", "space_group": "P6_3mc", "lattice_lengths_A": [3.232, 3.232, 5.202], "face": "(0001)A", "cells_in_the_ending": 4, "outer_planes_before_relaxing": "O, Zn₄ at 2.0 Å, O₄ at 2.6 Å", "on_the_relaxed_bare_face": "each element's outermost atom lies at a depth of 0.0 Å for O and 1.0 Å for Zn", "note": "The lattice lengths are the unstrained crystal's, and the bare levels the strained film's.", "hse06_gap_eV": 2.52, "r2scan_rvv10_gap_without_spin_orbit_coupling_eV": 1.19, "spin_orbit_coupling_included": true, "bare_ionisation_energy_eV": 7.11, "bare_electron_affinity_eV": 4.59}, "fit": "8 cells of ZnO(0001)A on 3 of AgScSe₂(10-10), with [11-20] along [0001], in 76.8 Å² and 228 atoms; the film is strained by +4.1% and +2.0% in the plane and −3.3% along its normal", "values": {"valence_offset_eV": -1.91, "conduction_offset_eV": -0.74, "work_of_separation_J_per_m2": 1.71, "shortest_distance_across_A": 1.85, "interface_dipole_eV": -0.59, "alignment": "staggered (type II), with the lower conduction edge in ZnO and the higher valence edge in AgScSe₂"}, "standard_errors": {"valence_offset_eV": 0.2, "conduction_offset_eV": 0.2, "interface_dipole_eV": 0.2}, "definitions": {"valence_offset_eV": "The film's valence edge less the substrate's.", "conduction_offset_eV": "The film's conduction edge less the substrate's.", "work_of_separation_J_per_m2": "The energy to part the interface into two relaxed slabs, with the film still strained.", "shortest_distance_across_A": "The shortest distance between an atom of the substrate and one of the film.", "interface_dipole_eV": "How far joining raises the film's levels against the substrate's, from where a common vacuum level puts them.", "standard_errors": "Rough allowances for tied endings, a field in a slab, charge in r²SCAN's bands or a semimetal's gap on the k-mesh. They aren't statistical, and leave out the method's own error."}, "search": ["the learned potential PET-MAD, with D3's dispersion, relaxed 32 placings of 2 pairs of endings, and has a work of separation of 1.82 J/m² for this one", "AgScSe₂ ends, before relaxing and in one cell of its face, in Se, AgSc at 1.1 Å, Se at 2.2 Å", "ZnO(0001)A is made neutral by a partly filled outer plane, and ends, before relaxing and in 4 cells of its face, in O, Zn₄ at 2.0 Å, O₄ at 2.6 Å"], "other_endings": ["in the same DFT with ZnO ending in Zn₃, O₄ at 0.6 Å, Zn₄ at 2.6 Å, which ranks 1.02 J/m² behind: valence offset −0.97 eV, conduction offset +0.20 eV, dipole −0.42 eV and work of separation 0.74 J/m², with a bare ionisation energy of 6.35 eV for ZnO and O–Ag nearest across (its joined cell's furthest atom, of Ag, moved 3.30 Å; less sure, for a field in a slab, charge in r²SCAN's own bands, states deep in a bare slab's gap, a rearranged joined cell and the start of a reaction or of mixing)"], "bonding": "shortest distance across 1.85 Å (O–Sc, the film's atom first); contacts within 1.17 times their covalent radii and 0.7 Å of both atoms' shortest: O–Sc 2.6 per nm² at 1.85–1.89 Å, O–Ag 1.3 per nm² at 2.21 Å, Zn–Se 3.9 per nm² at 2.46–2.49 Å, Zn–Ag 1.3 per nm² at 2.81 Å", "structure": {"cell_A": [[0.0, 6.591, 0.0], [-11.655, 0.0, 0.0], [0.0, 0.0, 60.48]], "symbols": "Se Ag Sc Se Se Ag Sc Se Se Ag Sc Se Se Ag Sc Se Se Ag Sc Se Se Ag Sc Se Se Ag Sc Se Se Ag Sc Se Se Ag Sc Se Se Ag Sc Se Se Ag Sc Se Se Ag Sc Se Se Ag Sc Se Se Ag Sc Se Se Ag Sc Se Se Ag Sc Se Se Ag Sc Se Se Ag Sc Se Se Ag Sc Se Se Ag Sc Se Se Ag Sc Se O O O Zn Zn Zn Zn O O O O Zn Zn Zn Zn O O O O Zn Zn Zn Zn O O O O Zn Zn Zn Zn O O O O Zn Zn Zn Zn O O O O Zn Zn Zn Zn O O O O Zn Zn Zn Zn O O O O Zn Zn Zn Zn O O O O Zn Zn Zn Zn O O O O Zn Zn Zn Zn O O O O Zn Zn Zn Zn O O O O Zn Zn Zn Zn O O O O Zn Zn Zn Zn O O O O Zn Zn Zn Zn O O O O Zn Zn Zn Zn O O O O Zn Zn Zn Zn O O O O Zn Zn Zn Zn O O O O Zn Zn Zn Zn O", "substrate_atoms": 84, "positions_from_the_learned_potential_A": [[-5.83, 1.6, 7.58], [-7.77, 6.53, 8.82], [-7.77, 2.93, 8.76], [-5.83, 4.68, 9.68], [-7.77, 1.69, 11.06], [-5.83, 6.48, 12.0], [-5.83, 3.29, 12.06], [-7.77, 4.83, 13.17], [-5.83, 1.76, 14.29], [-7.77, 0.0, 15.42], [-7.77, 3.3, 15.42], [-5.83, 4.83, 16.54], [-7.77, 1.76, 17.66], [-5.83, 0.0, 18.78], [-5.83, 3.3, 18.78], [-3.89, 4.83, 19.9], [-5.83, 1.76, 21.02], [-7.77, 0.0, 22.15], [-7.77, 3.3, 22.15], [-5.83, 4.83, 23.27], [-7.77, 1.76, 24.39], [-5.72, 0.07, 25.59], [-5.77, 3.31, 25.51], [-3.9, 4.87, 26.63], [-5.88, 1.88, 27.81], [-7.78, 0.08, 28.69], [-7.76, 3.58, 28.65], [-5.97, 5.04, 29.98], [-1.94, 1.6, 7.58], [-3.89, 6.53, 8.82], [-3.89, 2.93, 8.76], [-1.94, 4.68, 9.68], [-3.89, 1.69, 11.06], [-1.94, 6.48, 12.0], [-1.94, 3.29, 12.06], [-3.89, 4.83, 13.17], [-1.94, 1.76, 14.29], [-3.89, 0.0, 15.42], [-3.89, 3.3, 15.42], [-1.94, 4.83, 16.54], [-3.89, 1.76, 17.66], [-1.94, 0.0, 18.78], [-1.94, 3.3, 18.78], [-0.0, 4.83, 19.9], [-1.94, 1.76, 21.02], [-3.89, 0.0, 22.15], [-3.89, 3.3, 22.15], [-1.94, 4.83, 23.27], [-3.89, 1.76, 24.39], [-1.93, 6.58, 25.66], [-1.95, 3.33, 25.59], [-11.63, 4.8, 26.63], [-1.93, 1.8, 27.79], [-3.84, 0.14, 29.66], [-3.88, 3.33, 29.03], [-1.88, 4.99, 29.97], [-9.71, 1.6, 7.58], [-0.0, 6.53, 8.82], [-0.0, 2.93, 8.76], [-9.71, 4.68, 9.68], [-0.0, 1.69, 11.06], [-9.71, 6.48, 12.0], [-9.71, 3.29, 12.06], [-11.66, 4.83, 13.17], [-9.71, 1.76, 14.29], [-11.66, 0.0, 15.42], [-11.66, 3.3, 15.42], [-9.71, 4.83, 16.54], [-11.66, 1.76, 17.66], [-9.71, 0.0, 18.78], [-9.71, 3.3, 18.78], [-7.77, 4.83, 19.9], [-9.71, 1.76, 21.02], [-11.66, 0.0, 22.15], [-11.66, 3.3, 22.15], [-9.71, 4.83, 23.27], [-11.66, 1.76, 24.39], [-9.84, 0.05, 25.56], [-9.75, 3.29, 25.49], [-7.78, 4.91, 26.45], [-9.67, 1.84, 27.86], [-11.63, 0.03, 28.82], [-0.02, 3.21, 29.18], [-9.64, 4.94, 29.98], [-2.07, 2.7, 52.9], [-5.03, 1.01, 52.88], [-2.07, 5.92, 52.89], [-1.43, 1.02, 52.39], [-3.85, 2.39, 52.39], [-1.09, 4.31, 52.47], [-3.85, 6.22, 52.39], [-1.08, 1.02, 50.46], [-4.01, 2.68, 50.46], [-1.09, 4.31, 50.42], [-4.01, 5.95, 50.45], [-4.99, 4.31, 49.9], [-2.07, 2.69, 49.9], [-5.02, 1.02, 49.9], [-2.07, 5.93, 49.9], [-5.0, 4.31, 47.92], [-2.08, 2.66, 47.92], [-5.0, 1.02, 47.92], [-2.08, 5.96, 47.92], [-1.09, 1.02, 47.39], [-4.01, 2.66, 47.39], [-1.09, 4.31, 47.39], [-4.01, 5.96, 47.39], [-1.09, 1.02, 45.4], [-4.0, 2.66, 45.4], [-1.09, 4.31, 45.4], [-4.0, 5.96, 45.4], [-4.99, 4.31, 44.88], [-2.08, 2.67, 44.88], [-4.99, 1.02, 44.88], [-2.08, 5.96, 44.88], [-5.0, 4.31, 42.89], [-2.08, 2.66, 42.89], [-5.0, 1.02, 42.89], [-2.08, 5.96, 42.89], [-1.09, 1.02, 42.36], [-4.01, 2.66, 42.36], [-1.09, 4.31, 42.36], [-4.01, 5.96, 42.36], [-1.09, 1.02, 40.37], [-4.0, 2.66, 40.37], [-1.09, 4.31, 40.37], [-4.0, 5.96, 40.37], [-4.99, 4.31, 39.85], [-2.08, 2.67, 39.85], [-4.99, 1.02, 39.85], [-2.08, 5.96, 39.85], [-5.0, 4.31, 37.86], [-2.08, 2.66, 37.86], [-5.0, 1.02, 37.86], [-2.08, 5.96, 37.86], [-1.09, 1.02, 37.33], [-4.01, 2.66, 37.33], [-1.09, 4.31, 37.33], [-4.01, 5.96, 37.33], [-1.05, 1.05, 35.36], [-3.99, 2.65, 35.35], [-1.11, 4.35, 35.35], [-3.99, 5.96, 35.32], [-4.99, 4.29, 34.87], [-2.06, 2.68, 34.84], [-4.99, 1.02, 34.9], [-2.04, 6.02, 34.84], [-4.94, 4.28, 32.88], [-2.06, 2.72, 32.87], [-5.05, 0.98, 32.88], [-2.06, 6.16, 32.84], [-0.98, 1.17, 32.2], [-3.97, 2.62, 32.33], [-1.17, 4.38, 32.26], [-3.98, 5.96, 32.53], [-3.91, 2.2, 30.48], [-7.9, 6.0, 52.9], [-10.86, 4.31, 52.88], [-7.9, 2.63, 52.89], [-7.26, 4.31, 52.39], [-9.68, 5.69, 52.39], [-6.92, 1.01, 52.47], [-9.68, 2.93, 52.39], [-6.9, 4.31, 50.46], [-9.84, 5.97, 50.46], [-6.92, 1.02, 50.42], [-9.84, 2.65, 50.45], [-10.82, 1.02, 49.9], [-7.89, 5.99, 49.9], [-10.85, 4.31, 49.9], [-7.89, 2.64, 49.9], [-10.83, 1.02, 47.92], [-7.91, 5.96, 47.92], [-10.83, 4.31, 47.92], [-7.91, 2.66, 47.92], [-6.92, 4.31, 47.39], [-9.84, 5.96, 47.39], [-6.92, 1.02, 47.39], [-9.84, 2.66, 47.39], [-6.92, 4.31, 45.4], [-9.83, 5.96, 45.4], [-6.92, 1.02, 45.4], [-9.83, 2.66, 45.4], [-10.82, 1.02, 44.88], [-7.91, 5.96, 44.88], [-10.82, 4.31, 44.88], [-7.91, 2.67, 44.88], [-10.83, 1.02, 42.89], [-7.91, 5.96, 42.89], [-10.83, 4.31, 42.89], [-7.91, 2.66, 42.89], [-6.92, 4.31, 42.36], [-9.84, 5.96, 42.36], [-6.92, 1.02, 42.36], [-9.84, 2.66, 42.36], [-6.92, 4.31, 40.37], [-9.83, 5.96, 40.37], [-6.92, 1.02, 40.37], [-9.83, 2.66, 40.37], [-10.82, 1.02, 39.85], [-7.91, 5.96, 39.85], [-10.82, 4.31, 39.85], [-7.91, 2.67, 39.85], [-10.83, 1.02, 37.86], [-7.91, 5.96, 37.86], [-10.83, 4.31, 37.86], [-7.91, 2.66, 37.86], [-6.92, 4.31, 37.33], [-9.84, 5.96, 37.33], [-6.92, 1.02, 37.33], [-9.84, 2.66, 37.33], [-6.92, 4.29, 35.32], [-9.82, 5.92, 35.35], [-6.96, 1.04, 35.28], [-9.83, 2.66, 35.33], [-10.79, 0.99, 34.83], [-7.93, 5.93, 34.85], [-10.85, 4.3, 34.83], [-7.96, 2.7, 34.75], [-10.72, 0.89, 32.87], [-7.89, 5.93, 32.83], [-10.92, 4.28, 32.85], [-7.98, 2.7, 32.65], [-6.87, 4.33, 32.21], [-9.82, 5.85, 32.29], [-6.97, 1.03, 32.59], [-10.08, 2.62, 32.14], [-11.63, 2.18, 30.76]], "relaxed_positions_A": [[-5.83, 1.6, 7.58], [-7.77, 6.53, 8.82], [-7.77, 2.93, 8.76], [-5.83, 4.68, 9.68], [-7.77, 1.69, 11.06], [-5.83, 6.48, 12.0], [-5.83, 3.29, 12.06], [-7.77, 4.83, 13.17], [-5.83, 1.76, 14.29], [-7.77, 0.0, 15.42], [-7.77, 3.3, 15.42], [-5.83, 4.83, 16.54], [-7.77, 1.76, 17.66], [-5.83, 0.0, 18.78], [-5.83, 3.3, 18.78], [-3.89, 4.83, 19.9], [-5.83, 1.76, 21.02], [-7.77, 0.0, 22.15], [-7.77, 3.3, 22.15], [-5.83, 4.83, 23.27], [-7.77, 1.76, 24.39], [-5.7, 0.07, 25.62], [-5.78, 3.32, 25.48], [-3.9, 4.86, 26.63], [-5.89, 1.88, 27.79], [-7.75, 0.11, 28.73], [-7.77, 3.56, 28.62], [-5.99, 5.02, 29.97], [-1.94, 1.6, 7.58], [-3.89, 6.53, 8.82], [-3.89, 2.93, 8.76], [-1.94, 4.68, 9.68], [-3.89, 1.69, 11.06], [-1.94, 6.48, 12.0], [-1.94, 3.29, 12.06], [-3.89, 4.83, 13.17], [-1.94, 1.76, 14.29], [-3.89, 0.0, 15.42], [-3.89, 3.3, 15.42], [-1.94, 4.83, 16.54], [-3.89, 1.76, 17.66], [-1.94, 0.0, 18.78], [-1.94, 3.3, 18.78], [0.0, 4.83, 19.9], [-1.94, 1.76, 21.02], [-3.89, 0.0, 22.15], [-3.89, 3.3, 22.15], [-1.94, 4.83, 23.27], [-3.89, 1.76, 24.39], [-1.94, 6.58, 25.69], [-1.95, 3.33, 25.57], [-11.63, 4.79, 26.62], [-1.94, 1.8, 27.78], [-3.84, 0.1, 29.77], [-3.89, 3.32, 29.01], [-1.88, 4.97, 29.96], [-9.71, 1.6, 7.58], [-0.0, 6.53, 8.82], [-0.0, 2.93, 8.76], [-9.71, 4.68, 9.68], [-0.0, 1.69, 11.06], [-9.71, 6.48, 12.0], [-9.71, 3.29, 12.06], [-11.66, 4.83, 13.17], [-9.71, 1.76, 14.29], [-11.66, 0.0, 15.42], [-11.66, 3.3, 15.42], [-9.71, 4.83, 16.54], [-11.66, 1.76, 17.66], [-9.71, 0.0, 18.78], [-9.71, 3.3, 18.78], [-7.77, 4.83, 19.9], [-9.71, 1.76, 21.02], [-11.66, 0.0, 22.15], [-11.66, 3.3, 22.15], [-9.71, 4.83, 23.27], [-11.66, 1.76, 24.39], [-9.85, 0.05, 25.55], [-9.74, 3.3, 25.47], [-7.78, 4.94, 26.46], [-9.66, 1.83, 27.84], [-11.68, 0.0, 28.78], [-0.01, 3.18, 29.14], [-9.65, 4.96, 29.96], [-2.08, 2.7, 52.9], [-5.03, 1.02, 52.88], [-2.07, 5.93, 52.89], [-1.43, 1.02, 52.39], [-3.85, 2.4, 52.39], [-1.1, 4.31, 52.47], [-3.85, 6.23, 52.39], [-1.08, 1.02, 50.46], [-4.01, 2.68, 50.46], [-1.09, 4.32, 50.42], [-4.01, 5.95, 50.45], [-5.0, 4.31, 49.9], [-2.07, 2.69, 49.9], [-5.02, 1.02, 49.9], [-2.07, 5.94, 49.9], [-5.0, 4.32, 47.92], [-2.09, 2.67, 47.92], [-5.0, 1.02, 47.92], [-2.09, 5.96, 47.92], [-1.1, 1.02, 47.4], [-4.01, 2.67, 47.4], [-1.1, 4.32, 47.4], [-4.01, 5.96, 47.4], [-1.09, 1.02, 45.4], [-4.0, 2.67, 45.4], [-1.09, 4.32, 45.4], [-4.0, 5.96, 45.4], [-4.99, 4.32, 44.88], [-2.08, 2.67, 44.88], [-4.99, 1.02, 44.88], [-2.08, 5.96, 44.88], [-5.0, 4.32, 42.89], [-2.09, 2.67, 42.89], [-5.0, 1.02, 42.89], [-2.09, 5.96, 42.89], [-1.1, 1.02, 42.36], [-4.01, 2.67, 42.36], [-1.1, 4.32, 42.36], [-4.01, 5.96, 42.36], [-1.09, 1.02, 40.37], [-4.0, 2.67, 40.37], [-1.09, 4.32, 40.37], [-4.0, 5.96, 40.37], [-4.99, 4.32, 39.85], [-2.08, 2.67, 39.85], [-4.99, 1.02, 39.85], [-2.08, 5.96, 39.85], [-5.0, 4.32, 37.86], [-2.09, 2.67, 37.86], [-5.0, 1.02, 37.86], [-2.09, 5.96, 37.86], [-1.1, 1.02, 37.33], [-4.01, 2.67, 37.33], [-1.1, 4.32, 37.33], [-4.01, 5.96, 37.33], [-1.05, 1.06, 35.37], [-3.99, 2.65, 35.36], [-1.11, 4.36, 35.36], [-3.99, 5.96, 35.34], [-4.98, 4.29, 34.86], [-2.06, 2.69, 34.82], [-4.99, 1.02, 34.88], [-2.04, 6.03, 34.82], [-4.94, 4.29, 32.88], [-2.06, 2.72, 32.87], [-5.05, 0.98, 32.88], [-2.06, 6.17, 32.84], [-0.98, 1.17, 32.18], [-3.98, 2.63, 32.32], [-1.17, 4.39, 32.25], [-3.98, 5.96, 32.48], [-3.93, 2.19, 30.48], [-7.9, 6.0, 52.9], [-10.86, 4.31, 52.88], [-7.9, 2.63, 52.89], [-7.26, 4.32, 52.39], [-9.68, 5.69, 52.39], [-6.92, 1.02, 52.47], [-9.68, 2.93, 52.39], [-6.9, 4.32, 50.46], [-9.84, 5.98, 50.46], [-6.92, 1.02, 50.42], [-9.84, 2.66, 50.45], [-10.82, 1.02, 49.9], [-7.9, 5.99, 49.9], [-10.85, 4.32, 49.9], [-7.89, 2.64, 49.9], [-10.83, 1.02, 47.92], [-7.91, 5.96, 47.92], [-10.83, 4.32, 47.92], [-7.91, 2.67, 47.92], [-6.92, 4.32, 47.4], [-9.84, 5.96, 47.4], [-6.92, 1.02, 47.4], [-9.84, 2.67, 47.4], [-6.92, 4.32, 45.4], [-9.83, 5.96, 45.4], [-6.92, 1.02, 45.4], [-9.83, 2.67, 45.4], [-10.82, 1.02, 44.88], [-7.91, 5.96, 44.88], [-10.82, 4.32, 44.88], [-7.91, 2.67, 44.88], [-10.83, 1.02, 42.89], [-7.91, 5.96, 42.89], [-10.83, 4.32, 42.89], [-7.91, 2.67, 42.89], [-6.92, 4.32, 42.36], [-9.84, 5.96, 42.36], [-6.92, 1.02, 42.36], [-9.84, 2.67, 42.36], [-6.92, 4.32, 40.37], [-9.83, 5.96, 40.37], [-6.92, 1.02, 40.37], [-9.83, 2.67, 40.37], [-10.82, 1.02, 39.85], [-7.91, 5.96, 39.85], [-10.82, 4.32, 39.85], [-7.91, 2.67, 39.85], [-10.83, 1.02, 37.86], [-7.91, 5.96, 37.86], [-10.83, 4.32, 37.86], [-7.91, 2.67, 37.86], [-6.92, 4.32, 37.33], [-9.84, 5.96, 37.33], [-6.92, 1.02, 37.33], [-9.84, 2.67, 37.33], [-6.92, 4.29, 35.33], [-9.82, 5.92, 35.36], [-6.96, 1.04, 35.29], [-9.83, 2.66, 35.34], [-10.79, 0.99, 34.82], [-7.93, 5.93, 34.84], [-10.85, 4.29, 34.82], [-7.97, 2.7, 34.73], [-10.72, 0.88, 32.87], [-7.89, 5.92, 32.83], [-10.93, 4.27, 32.86], [-7.98, 2.69, 32.64], [-6.86, 4.33, 32.19], [-9.83, 5.84, 32.27], [-6.97, 1.02, 32.59], [-10.09, 2.62, 32.11], [-11.62, 2.19, 30.75]], "largest_force_eV_per_A": 0.012}, "notes_on_the_results": {"warnings": ["The slab of ZnO carries a field, by which its levels are put 0.43 eV higher at the interface than in its middle. The values are less sure for that.", "Alone, the slab of ZnO has states deep in its gap, as a face that isn't fully reconstructed does. Its bare levels, the dipole and the work may therefore be far from a real surface's, and so may the line-up where the crystals hardly bond.", "In r²SCAN's narrower gaps the two crystals' bands overlap, so charge that passes between them may make the offsets too small.", "The joined cell has rearranged, moving an atom of O in ZnO by 2.8 Å, and another search could end elsewhere.", "Alone, the slab of ZnO has rearranged, moving an atom of O by 2.1 Å. Its bare levels are that slab's, and the work is measured against it."]}, "run_times": ["structure search with the learned potential PET-MAD and D3 (228 atoms): 600 s on 16 vCPUs (AMD EPYC).", "r²SCAN+rVV10 potentials and edges of a bulk crystal in our DFT code, 2 runs (4 atoms): 3 to 4 s each on 16 vCPUs (AMD EPYC).", "HSE06 band edges of a bulk crystal in our DFT code, 2 runs (4 atoms): 13 to 14 s each on 16 vCPUs (AMD EPYC, Intel Xeon).", "r²SCAN+rVV10 relaxation of a slab in our DFT code, 5 runs (84 to 228 atoms): 150 to 3,733 s each on 16 vCPUs (AMD EPYC, Intel Xeon).", "r²SCAN+rVV10 single point of a slab in our DFT code, 5 runs (84 to 228 atoms): 102 to 619 s each on 16 vCPUs (AMD EPYC, Intel Xeon)."]}